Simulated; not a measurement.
{"series": "Adsorption of chlorinating gases on α-cristobalite SiO₂(101) with 4.9 Si–CH₃ per nm²", "what_changes": "the gas", "about": "These values are gathered from the members' own records, and the series may have further members that aren't given here. A pair of members is compared in the methods that have both. The methods disagree on it if two put it in opposite orders, each by more than any stated margin, and it's otherwise too close to tell if one is within that margin. Signs are counted likewise. A percentage is null where the mean size is within the margin. Agreement between methods doesn't show that they're right.", "quantities": [{"quantity": "adsorption energy, in eV", "methods_and_checks": ["Plane-wave PAW DFT, with one adsorbate in a periodic slab's cell. A learned potential proposed the poses, r²SCAN+rVV10 relaxed the best, and the other functionals took its lowest structure, which they relaxed again on metals and left as it was elsewhere, so another form may be lower in them. Each value is for the lowest structure found in which the adsorbate stays whole, counted from the clean slab and the free adsorbate, and is negative for binding. A member that reacted in every start, or in effect in its lowest structure, is missing. Reactions weren't searched for and no barrier was calculated, so a member with no remark on a lower product may be only metastable too. Members can also differ in their cell, as each one's coverage shows, and unlike surfaces in their slab's thickness and in how fully they're ended."], "members": [{"member": "HCl", "note": "0.6 per nm²; hydrogen-bonded; its class is unchecked against measurements", "r²SCAN+rVV10": -0.33, "rev-vdW-DF2": -0.31, "RPBE-D3": -0.32, "HSE06-D3": -0.34, "ωB97M-V": -0.3}, {"member": "Cl2", "note": "0.6 per nm²; no bond to the surface; the search also met a lower product of a reaction, at -2.39 eV in r²SCAN+rVV10; its class is unchecked against measurements", "r²SCAN+rVV10": -0.28, "rev-vdW-DF2": -0.24, "RPBE-D3": -0.23, "HSE06-D3": -0.25, "ωB97M-V": -0.25}, {"member": "BCl3", "note": "0.6 per nm²; no bond to the surface; its class is unchecked against measurements", "r²SCAN+rVV10": -0.25, "rev-vdW-DF2": -0.23, "RPBE-D3": -0.26, "HSE06-D3": -0.3, "ωB97M-V": -0.28}], "agreement": {"margin": 0.05, "all methods": {"on_each_member's_sign": {"agree": 3, "disagree": 0}, "on_each_pair's_order": {"agree": 0, "disagree": 0, "too_close_to_tell": 3}}, "rev-vdW-DF2 against r²SCAN+rVV10": {"on_each_member's_sign": {"agree": 3, "disagree": 0}, "on_each_pair's_order": {"agree": 1, "disagree": 0, "too_close_to_tell": 2}, "mean_difference": 0.0267, "mean_absolute_difference_as_percent_of_the_mean_size": 9.3, "mean_absolute_difference_in_changes_between_members_as_percent_of_their_mean_size": 25.0}, "RPBE-D3 against r²SCAN+rVV10": {"on_each_member's_sign": {"agree": 3, "disagree": 0}, "on_each_pair's_order": {"agree": 1, "disagree": 0, "too_close_to_tell": 2}, "mean_difference": 0.0167, "mean_absolute_difference_as_percent_of_the_mean_size": 8.1, "mean_absolute_difference_in_changes_between_members_as_percent_of_their_mean_size": 75.0}, "HSE06-D3 against r²SCAN+rVV10": {"on_each_member's_sign": {"agree": 3, "disagree": 0}, "on_each_pair's_order": {"agree": 0, "disagree": 0, "too_close_to_tell": 3}, "mean_difference": -0.01, "mean_absolute_difference_as_percent_of_the_mean_size": 10.5, "mean_absolute_difference_in_changes_between_members_as_percent_of_their_mean_size": 100.0}, "ωB97M-V against r²SCAN+rVV10": {"on_each_member's_sign": {"agree": 3, "disagree": 0}, "on_each_pair's_order": {"agree": 0, "disagree": 0, "too_close_to_tell": 3}, "mean_difference": 0.01, "mean_absolute_difference_as_percent_of_the_mean_size": 10.5, "mean_absolute_difference_in_changes_between_members_as_percent_of_their_mean_size": 75.0}}}]}